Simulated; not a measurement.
{"formula": "Fr4Sb2S5", "space_group": "Cm", "property": "relaxed structure and formation energy", "method": {"name": "r²SCAN+rVV10", "program": "dft", "known_error": "On compounds with a large volume per atom in our tests, it missed measured formation enthalpies by 0.06 eV per atom and volumes by 1.7% on average."}, "notes": ["A learned potential took the relaxation's first steps, and DFT finished it. No distortion of lower symmetry was looked for, except any that an order of spins or orbitals brings, so the crystal may be unstable against one.", "The values with spin–orbit coupling rest on a further run, with no atom moved. All the others leave it out.", "The hull is built from a list of measured and predicted phases of these elements, in the same method. Most of those were relaxed by a learned potential and then loosely by DFT, which in a few left the potential's cell as it was.", "A label such as Fr1 counts that element's sites, in the structure's order.", "Our list of phases has no other structure of this formula, so none was compared.", "Nearly all the compounds of Fr from which the hull is built are copies of like elements' compounds, so a missing competing phase is likelier than usual.", "Francium has no stable isotope, so this crystal is radioactive.", "The gap in r²SCAN+rVV10 is typically 20 to 30% too narrow, by our tests."], "structure": {"cell": {"a": 11.469, "b": 8.261, "c": 9.76, "beta": 105.82}, "sites": [["Fr", "2a", 0, 0, 0], ["Fr", "2a", 0.1118, 0, 0.5679], ["Fr", "2a", 0.362, 0, 0.3372], ["Fr", "2a", 0.6895, 0, 0.6269], ["Sb", "2a", 0.4472, 0, 0.8642], ["Sb", "2a", 0.7205, 0, 0.2377], ["S", "2a", 0.6738, 0, 0.9732], ["S", "4b", 0.1071, 0.2744, 0.2842], ["S", "4b", 0.4296, 0.2185, 0.6991]], "relaxed_in": "r²SCAN+rVV10", "before_relaxation": {"source": "a guess, made by putting other elements into another crystal's structure, with its cell estimated from like compounds, by learned potentials and a fit to DFT's volumes", "space_group": "Cm", "cell": {"a": 11.734, "b": 8.285, "c": 9.855, "beta": 104.8}, "sites": [["Fr", "2a", 0, 0, 0], ["Fr", "2a", 0.1272, 0, 0.5694], ["Fr", "2a", 0.3757, 0, 0.3365], ["Fr", "2a", 0.6983, 0, 0.6195], ["Sb", "2a", 0.4548, 0, 0.8595], ["Sb", "2a", 0.7331, 0, 0.2304], ["S", "2a", 0.6787, 0, 0.964], ["S", "4b", 0.1214, 0.2719, 0.2838], ["S", "4b", 0.4395, 0.2226, 0.6941]]}}, "values": {"formation_energy_eV_per_atom": -1.007, "energy_above_hull_meV_per_atom": 23, "band_gap_eV": 2.56, "gap_is_direct": false, "least_direct_gap_eV": 2.65, "density_g_per_cm3": 4.84, "volume_Å3_per_atom": 40.44, "magnetic_order": "none", "formation_energy_with_spin_orbit_eV_per_atom": -1.007, "band_gap_with_spin_orbit_eV": 2.52, "least_direct_gap_with_spin_orbit_eV": 2.61, "dimensions_of_bonding": 3, "is_polar": true, "nearest_neighbours_Å": {"Sb–S": 2.39, "Fr–S": 3.43}, "neighbours": {"Fr1": "5 S (2 at 3.53, 2 at 3.66 and 1 at 3.68 Å) [distorted FrS₅ square pyramid]", "Fr2": "6 S (2 at 3.57, 2 at 3.59 and 2 at 3.95 Å) [distorted FrS₆ trigonal prism]", "Fr3": "6 S (2 at 3.53, 2 at 3.62 and 2 at 3.85 Å)", "Fr4": "7 S at 3.43 to 3.72 Å", "Sb1 and Sb2": "3 S at 2.39 to 2.53 Å [SbS₃ trigonal pyramid]", "S1": "2 Sb at 2.49 and 2.53 Å (110° apart) and 2 Fr at 3.43 and 3.68 Å", "S2": "1 Sb at 2.39 Å and 5 Fr at 3.53 to 3.72 Å", "S3": "1 Sb at 2.39 Å and 6 Fr at 3.53 to 3.95 Å"}, "shortest_distances_of_other_pairs_Å": {"Fr–Sb": 3.91}, "lowest_mixture_of_other_formulas": [{"formula": "Fr3SbS3", "space_group": "P2_13", "share_of_atoms": 0.636, "formation_energy_eV_per_atom": -1.128, "structure_is_by_analogy": true}, {"formula": "FrSbS2", "space_group": "P2_1/c", "share_of_atoms": 0.364, "formation_energy_eV_per_atom": -0.861, "structure_is_by_analogy": true}], "energy_above_that_mixture_meV_per_atom": 23}, "notes_on_the_results": {"notes": ["Through its 3 S, each Sb shares a corner with 1 Sb (Sb–S–Sb 110°). That count leaves out Fr.", "The formation energy is relative to bcc Fr (a calculated form, as the solid has never been made), rhombohedral Sb and orthorhombic S₈.", "The relaxed crystal is itself among the listed phases, one built by analogy with a form of Cs₄Sb₂S₅.", "No moments survive from a start with parallel spins.", "The band gap is indirect, from the zone-boundary point k = (0.5, 0.5, 0) to a point near k = (0.6, 0, 0.34). The least direct gap lies at a point near k = (0.75, 0, −0.62). Here k is in the reciprocal axes of the conventional cell."]}, "run_times": {"relaxation_and_ground_state": ["The learned potential PET-MAD, first guess at the structure, which DFT may not use (11 atoms): 12 s on 4 vCPUs (Intel Xeon).", "r²SCAN+rVV10 single point, 2 runs (11 atoms): 70 s (16 k-points) and 3.8 min (24 k-points, spin-polarised) on 4 vCPUs (Intel Xeon).", "r²SCAN+rVV10 relaxation, 2 runs (11 atoms): 52 s (96 k-points, 2 steps) and 2.9 min (24 k-points, 15 steps) on 16 vCPUs (Intel Xeon).", "r²SCAN+rVV10 single point with band energies, 3 runs (11 atoms, 24 k-points): from 20 s (bands at 35 k-points) to 54 s (bands at 80 k-points) on 16 vCPUs, summing to 1.8 min.", "r²SCAN+rVV10 single point with band energies (11 atoms, 24 k-points, bands at 10 k-points): 49 s on 4 vCPUs (Intel Xeon).", "r²SCAN+rVV10+SOC single point with band energies (11 atoms, 16 k-points, bands at 13 k-points): 59 s on 16 vCPUs (Intel Xeon).", "Together these used 2.1 vCPU-hours."]}}